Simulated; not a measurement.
{"material": "amorphous As₂₈Sb₁₁Ge₆Se₄₃.₅Te₁₁.₆", "family": "chalcogenide glasses", "design": {"Ge": 6, "As": 28, "Sb": 11, "Si": 0, "Ga": 0, "chalcogens": {"Se": 79, "Te": 21}}, "nominal_atomic_percent": {"As": 28, "Sb": 11, "Ge": 6, "Se": 43.45, "Te": 11.55}, "method": "One small cell of this glass, which a learned potential quenched from the melt. r²SCAN-D3 in the DFT code relaxed the atoms without spin, in a cell whose volume the potential had set, and HSE06 was run on the result. A gap lies between a cell's highest filled and lowest empty levels at Γ. The gap without tail states leaves about four orbitals per hundred atoms out of each band. The formation energy is from the elements' crystals, with no correction. The quench is many orders of magnitude faster than any real melt's, and the glass has no hydrogen or pores, so a deposited film may be denser or lighter. This composition may crystallise or unmix when it is really melted. In tests r²SCAN-D3 lowered the potential's resting cells by 20 to 75 meV/atom, so the potential's structures are approximate.", "check_against_measurements": "None of these values has been checked against measurements.", "atoms_in_the_cell": {"As": 23, "Ge": 5, "Sb": 9, "Se": 36, "Te": 10}, "shows_crystalline_order": false, "formation_energy_ev_per_atom": -0.048, "r2scan_gap_ev": 0.865, "r2scan_gap_without_tail_states_ev": 1.406, "hse06_gap_ev": 1.184, "hse06_gap_without_tail_states_ev": 1.81, "relaxation": {"converged": true, "steps": 18, "energy_change_ev": -2.739, "largest_force_left_ev_per_angstrom": 0.035}, "structure_from_the_learned_potential": {"cubic_cell_side_angstrom": 13.738, "positions_angstrom": {"As": [[9.116, 3.944, 3.059], [11.598, 11.814, 0.109], [2.064, 2.75, 5.936], [8.21, 12.998, 12.484], [4.42, 10.383, 7.092], [12.904, 13.659, 4.378], [9.969, 13.695, 0.383], [11.751, 7.516, 7.039], [8.768, 5.156, 7.647], [1.796, 8.323, 0.397], [6.741, 12.998, 7.964], [7.661, 2.173, 2.065], [3.744, 3.233, 4.072], [11.095, 6.29, 10.702], [1.004, 0.73, 1.606], [3.269, 0.24, 8.26], [10.49, 10.585, 1.939], [13.039, 6.438, 1.632], [8.754, 0.937, 5.446], [7.788, 6.656, 9.419], [10.778, 6.135, 0.557], [6.084, 5.567, 3.053], [13.65, 12.379, 2.375]], "Ge": [[1.088, 6.102, 4.577], [2.404, 3.899, 12.622], [11.479, 12.323, 10.469], [2.523, 5.035, 2.876], [9.741, 1.366, 9.414]], "Sb": [[10.973, 11.104, 6.691], [7.724, 8.933, 6.697], [0.826, 9.663, 6.644], [6.42, 11.972, 2.353], [3.88, 6.772, 10.441], [3.393, 10.44, 11.744], [8.714, 9.128, 0.503], [0.033, 0.873, 9.58], [2.19, 11.744, 3.616]], "Se": [[1.306, 4.022, 1.014], [12.324, 4.633, 11.972], [5.853, 3.677, 1.501], [4.109, 6.69, 2.217], [0.086, 7.773, 8.257], [12.479, 9.701, 5.06], [10.31, 2.598, 4.666], [13.364, 8.834, 1.418], [6.296, 10.556, 8.649], [5.768, 5.411, 9.111], [13.641, 2.01, 3.444], [5.268, 8.632, 11.624], [12.51, 6.111, 3.955], [9.163, 12.587, 2.432], [3.569, 1.795, 12.406], [9.498, 12.628, 9.161], [9.458, 7.271, 2.182], [3.041, 10.355, 0.616], [3.682, 2.551, 7.742], [11.008, 10.507, 11.912], [1.255, 4.894, 6.639], [6.114, 12.856, 13.65], [1.093, 12.991, 5.68], [5.128, 4.829, 5.171], [3.145, 0.206, 2.607], [8.892, 5.442, 11.203], [6.743, 1.36, 4.136], [4.216, 5.39, 12.596], [6.612, 9.426, 1.944], [10.482, 9.113, 8.382], [2.113, 8.231, 4.874], [10.672, 3.81, 1.215], [13.471, 11.994, 9.235], [5.517, 9.234, 5.3], [11.853, 0.751, 11.43], [8.852, 10.755, 5.247]], "Te": [[8.047, 1.726, 11.661], [11.342, 5.062, 8.304], [7.714, 2.136, 7.571], [0.724, 4.252, 10.592], [5.226, 13.706, 9.99], [11.961, 1.561, 7.516], [1.817, 0.018, 12.438], [8.909, 6.552, 5.43], [1.195, 8.647, 11.562], [4.685, 12.92, 6.167]]}}, "structure_relaxed_by_dft": {"cubic_cell_side_angstrom": 13.738, "positions_angstrom": {"As": [[9.294, 4.196, 2.959], [11.789, 11.582, 0.264], [1.804, 2.798, 5.851], [8.25, 12.834, 12.802], [4.042, 10.794, 6.98], [12.954, 13.593, 4.556], [10.115, 13.537, 0.566], [11.551, 7.844, 6.814], [8.547, 5.418, 7.507], [1.707, 8.48, 0.211], [6.815, 13.209, 8.078], [7.986, 2.293, 2.003], [3.663, 2.987, 4.13], [10.998, 5.976, 10.759], [0.771, 0.503, 1.481], [3.329, 0.449, 8.339], [10.49, 10.261, 1.942], [13.059, 6.554, 1.543], [9.252, 1.091, 5.336], [7.738, 6.809, 9.436], [10.932, 6.141, 0.311], [6.003, 5.46, 3.028], [13.669, 12.159, 2.627]], "Ge": [[1.01, 5.999, 4.315], [2.296, 3.582, 12.54], [11.578, 11.986, 10.519], [2.458, 4.653, 2.724], [10.037, 1.257, 9.615]], "Sb": [[10.936, 11.526, 6.958], [7.418, 9.337, 7.01], [0.856, 9.572, 6.239], [6.746, 11.99, 2.814], [3.99, 6.932, 10.562], [4.02, 10.787, 12.429], [8.557, 9.263, 0.329], [0.161, 0.52, 9.404], [2.374, 11.93, 3.69]], "Se": [[1.122, 3.732, 0.904], [11.939, 3.844, 11.512], [6.052, 3.576, 1.46], [4.002, 6.326, 2.022], [13.703, 7.784, 7.913], [12.298, 9.947, 5.093], [10.394, 3.185, 4.848], [13.285, 8.927, 1.275], [5.141, 10.518, 8.973], [5.711, 5.718, 8.941], [13.408, 1.819, 3.219], [5.633, 8.31, 11.843], [12.412, 6.179, 3.814], [9.494, 12.396, 2.659], [3.444, 1.5, 12.318], [9.533, 12.468, 9.394], [9.153, 7.052, 1.606], [3.288, 10.015, 1.147], [3.269, 2.766, 7.812], [11.186, 10.241, 12.018], [1.216, 5.052, 6.478], [6.33, 13.162, 0.552], [1.251, 13.146, 5.806], [5.11, 4.639, 5.091], [3.069, 0.212, 2.243], [8.742, 5.239, 11.057], [7.192, 1.354, 4.083], [4.093, 5.088, 12.447], [6.89, 9.468, 2.275], [10.428, 9.327, 8.376], [2.029, 8.153, 4.386], [10.703, 3.858, 1.018], [13.352, 11.623, 8.993], [5.355, 9.5, 5.41], [12.1, 0.34, 11.49], [8.577, 11.261, 5.672]], "Te": [[8.188, 1.502, 11.892], [11.164, 5.442, 8.114], [7.907, 1.81, 7.541], [0.545, 3.78, 10.492], [5.476, 0.802, 9.963], [12.17, 1.529, 7.512], [2.014, 13.005, 12.211], [8.43, 7.077, 5.514], [1.493, 9.793, 11.649], [4.841, 13.391, 6.276]]}}, "run_times": ["a learned potential's quench at 0.5 K/ps in LAMMPS, 4 melts to a run, 4 runs (399 to 400 atoms): 6,671 to 8,291 s each on 4 vCPUs (AMD EPYC).", "a learned potential's quench of 6 small cells in LAMMPS (81 atoms): 256 s on 4 vCPUs (AMD EPYC).", "r²SCAN-D3 relaxation, 6 runs (81 to 83 atoms): 103 to 499 s each on 16 vCPUs (AMD EPYC).", "r²SCAN-D3 single point, 6 runs (81 to 83 atoms): 12 to 20 s each on 16 vCPUs (AMD EPYC, Intel Xeon).", "HSE06 single point, 6 runs (81 to 83 atoms): 31 to 59 s each on 16 vCPUs (AMD EPYC, Intel Xeon)."]}